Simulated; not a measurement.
{"formula": "TaW3Mo8", "space_group": "Immm", "property": "Bader charges", "method": {"name": "r²SCAN, with Bader's analysis of the density", "program": "our DFT code", "known_error": "In our tests on over 100 crystals, our DFT code's and VASP's mean charges of an element differed by 0.01 e in the median, and by about 0.3 e at most, in perchlorates, where our DFT code's match a calculation with all the electrons."}, "notes": ["Sites are numbered by element in the order of the structure's list, and are given only where an element's atoms differ by 0.05 e or more.", "A Bader charge is not an oxidation state: in a salt it's usually smaller, and in an alloy it also counts how the atoms share the space.", "Our own script averages the atoms' charges, and gives any maximum of the density on a bond between two like atoms of a non-metal or metalloid to those atoms.", "Electrons between the atoms, as in an electride, count as an atom's unless the density has a maximum there.", "The values leave out spin–orbit coupling."], "caution": "The crystal's structure or ground state is in some doubt; see the notes after the results.", "structure": {"cell": {"a": 4.471, "b": 8.958, "c": 9.509}, "sites": [["Ta", "2a", 0, 0, 0], ["W", "2d", 0.5, 0, 0.5], ["W", "4h", 0, 0.2493, 0.5], ["Mo", "4i", 0, 0, 0.3333], ["Mo", "4j", 0.5, 0, 0.1692], ["Mo", "8l", 0, 0.2518, 0.1676]], "relaxed_in": "r²SCAN", "starting_structure": "a guess, made by putting other elements into another crystal's structure, and relaxing or resizing it with learned potentials"}, "values": {"mean_charges_e": {"Ta": 0.7, "W": -0.15, "Mo": -0.03}, "charges_of_unlike_sites_e": {"W1": -0.11, "W2": -0.18, "Mo1": 0.03, "Mo2": -0.09, "Mo3": -0.03}, "mean_basin_volumes_Å3": {"Ta": 14.6, "W": 17.0, "Mo": 15.6}}, "ground_state": {"method": "r²SCAN", "program": "our DFT code", "energy_above_hull_meV_per_atom": 3, "magnetic_order": "none"}, "notes_on_the_results": {"notes": ["The remaining notes are on the crystal's structure and ground state.", "Learned potentials relaxed some other structures of this formula and put them higher, and DFT didn't calculate them, so one may still be lower."]}, "run_times": {"this_property": ["Our DFT code, r²SCAN single point with Bader charges (12 atoms, 540 k-points): 21 s on 16 vCPUs (AMD EPYC)."]}}